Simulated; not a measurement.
{"formula": "V11Ru", "space_group": "Immm", "property": "orbital make-up of the electronic states", "method": {"name": "r²SCAN, with Löwdin's projections of the states", "program": "our DFT code", "known_error": "In our tests on 61 crystals, our DFT code and VASP agreed within 0.05 eV on a centre and 1 point on a share nine times in ten, but another choice of orbitals often changes a share by 10 to 60% of itself, and typically moves a centre by 0.1 eV, or by 0.3 for an early metal's d and 0.7 for a metal's p."}, "notes": ["Our DFT code projects the states on free atoms' orbitals, made orthogonal by Löwdin's method, and our own script averages over energy, so counts and shares are approximate.", "A shell's centre is the mean energy of the middle 80% of its filled states, over all its element's atoms, and its marks are the means around their 10% and 90% points. Its count includes its share of the bonds, so a formally empty shell has one too.", "Energies are from the Fermi level, and states are counted down to −12 eV, or −17 for V 3d. A shell may have gaps between its marks, so its centre is a mean and needn't be a level. Weight in a distant band can pull a mark far out, and the centre too.", "Densities of states are of both spins, and are converged to about 5%, except beside narrow peaks and in dips. Those at the Fermi level are averaged over about 0.1 eV, so beside a steep edge they take in its tail.", "The rest of the states lies in shells that aren't named, such as most elements' outer s, or in no orbital, as between the atoms. Most metals' empty p shells aren't projected on, so their neighbours' counts and shares take in part of that weight."], "structure": {"cell": {"a": 4.224, "b": 5.969, "c": 12.572}, "sites": [["V", "2a", 0, 0, 0], ["V", "4h", 0, 0.2503, 0.5], ["V", "4i", 0, 0, 0.3296], ["V", "4j", 0.5, 0, 0.1651], ["V", "8l", 0, 0.25, 0.1665], ["Ru", "2d", 0.5, 0, 0.5]], "relaxed_in": "r²SCAN", "starting_structure": "a guess, made by putting other elements into another crystal's structure, and relaxing or resizing it with learned potentials"}, "values": {"filled_shells": {"V 3d": {"electrons_per_atom": 4.0, "centre_eV": -1.4, "lower_mark_eV": -3.2, "upper_mark_eV": -0.3}, "Ru 4d": {"electrons_per_atom": 7.3, "centre_eV": -3.11, "lower_mark_eV": -4.0, "upper_mark_eV": -1.4}}, "states_at_the_fermi_level_per_eV_per_atom": 1.27, "mean_states_per_eV_per_atom_in_ranges_from_the_fermi_level": {"−1.5 to 0 eV": 1.63, "−0.3 to 0 eV": 1.57, "0 to 0.3 eV": 1.12, "0 to 1.5 eV": 0.76}, "shares_at_the_fermi_level_percent": {"V 3d": 85, "Ru 4d": 2, "the rest": 13}, "states_at_the_fermi_level_per_eV_per_atom_of_its_element": {"V 3d": 1.18, "Ru 4d": 0.33}}, "ground_state": {"method": "r²SCAN", "program": "our DFT code", "energy_above_hull_meV_per_atom": 1, "magnetic_order": "none"}, "notes_on_the_results": {"notes": ["Within 1.5 eV of the Fermi level the density of states, per eV and atom and averaged over about 0.1 eV, is highest (1.89) at −0.30 eV. It stays above half of that from −1.63 to +0.28 eV, which reaches beyond those 1.5 eV. Within 1.5 eV of the Fermi level it is lowest (0.45) at +0.70 eV."]}, "run_times": {"this_property": ["Our DFT code, r²SCAN single point with density of states (12 atoms, 9×9×9 k-mesh, 16×16×16 k-mesh for the density of states): 57 s on 16 vCPUs (AMD EPYC)."]}}